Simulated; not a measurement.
{"property": "local vibrational modes of a defect", "host": "wurtzite ZnO", "formula": "ZnO", "defect": "F on a site of O", "symbol": "F_O", "charge": "+1", "space_group_of_the_host": "P6_3mc", "series": ["Local modes of an atom on a site of O in wurtzite ZnO", "Local modes of F_O in wurtzite ZnO, by charge", "Local modes of F_O(+1) across hosts"], "method": "Every value is calculated by DFT, and not measured, in the plane-wave PAW program VASP 6.6.1, and is in the meta-GGA r²SCAN unless it's under another method's name. The cell has 72 sites, on the lattice of r²SCAN in our DFT code, with one mean-value k-point, a cutoff of 500 eV and the PAW files F_GW_new, O_GW_new and Zn_GW. Its charge has a uniform background, and its forces no correction for that. Each run began with a rough one in PBEsol, from neutral atoms, whose mismatch in charge can set off a BRMIX warning there. The form and spin that it starts from were the lowest at this charge in HSE06, in a search of many sites, shapes and spins in our DFT code, on an earlier build, in which this charge is stable for some Fermi levels. That leaves out states whose carrier spreads into the host's bands. Such a search misses a lower form in about 4% of cases. r²SCAN relaxed that start, and moved the light atom (F#1) by ±0.02 Å along three axes. The other force constants began as the perfect supercell's in r²SCAN, with guessed springs for new bonds. Those that a local mode needs were then calculated, by further moves along it, until at least 95% of it lay along calculated moves. That analysis is by our own code. To compare methods, the screened hybrid HSE06 and the GGAs PBEsol and RPBE were each set to relax the defect in that cell, and to move one light atom there along its stiffest axis. All keep that one lattice. Each method's own would change its values. There is no dispersion term, spin–orbit coupling, temperature or zero-point expansion of the lattice.", "lab_check": "For modes of heavier atoms, r²SCAN passed a check against 45 measured lines in semiconductors, with none in an oxide. It found no mode for one. Its harmonic values of the rest were 2.0% off on average and 9% at worst, and its changes between defects in one host were 8% off, with the right sign in 269 of the 270 that were over 3%. HSE06 was about 2% off, and PBEsol and RPBE 3 to 4% too low. Over both H and heavier atoms, 45 isotope shifts were 4.6% off. Most of the measured lines were read in abstracts, reviews and tables, and no mode in a gap of the host's bands was among them.", "known_error": "In 95 defects in oxides, nitrides and other crystals with wide gaps, a cell of about twice this size changed local modes by 0.5% on average and 2.6% at most, but for one that relaxed otherwise. A 2×2×2 k-mesh changed those of about 120 defects by 0.2% on average and 3% at most. Harder PAW files at 950 eV changed 115 defects' modes by 0.5% on average and 7% at most. Moving every atom changed three defects' by at most 0.2%. A mode near a band's edge can count as local in one cell and not in another, and one can be missed if it's weakly localised, above all in a gap, or if it lies mostly on a displaced neighbour. Under 1,000 cm⁻¹ HSE06's values, which come from its forces, are now and then rough. ", "definitions": "A local mode here lies outside the perfect crystal's phonon bands (over 1% above their top, or in a gap and 2.5% clear of them), and has at least 30% of its kinetic energy on the light atoms and their neighbours. The defect's other atoms may have modes of their own, which are given apart, and only where they were calculated and lie over 2% above the bands. The point group is that of the atoms within about 3 Å of the defect, to 0.05 Å. Modes that it makes degenerate are given as one, at their mean, since the cell's shape and its k-points can split them, and can lower the point group too. Wavenumbers are harmonic unless they're called anharmonic, and are for each element's commonest isotope. Whether a mode shows in infrared absorption or Raman scattering isn't calculated. A light atom's force constants and own wavenumbers are with every other atom held, along its three principal axes, and aren't lines of a spectrum. Its quartiles are those of the wavenumbers among which its kinetic energy along that axis is shared once all atoms move. Inside the host's bands these are rough, since they rest mostly on the perfect crystal's force constants, and are no sharp lines. A small v is a vacancy.", "structure_in_r²SCAN": {"shape": "One F lies on a 4-fold site of O, with 4 Zn at 2.16 to 2.18 Å.", "point_group": "C3v", "atoms_Å": {"F#1": "0.000 0.000 0.000", "Zn#2": "-1.774 -1.025 0.678", "Zn#3": "0.000 2.048 0.680", "Zn#4": "1.772 -1.028 0.681", "Zn#5": "0.000 -0.005 -2.184"}, "largest_force_left_eV/Å": 0.007}, "electrons_in_r²SCAN": {"net_spin_μB": 0, "least_gap_within_one_spin_at_the_k_point_eV": 2.27, "energies_of_other_net_spins_above_it_unrelaxed_eV": {"2 μB": 2.25}}, "top_of_the_host's_phonon_bands_in_r²SCAN": "584 cm⁻¹, from the force constants of a perfect cell of 140 sites. Those lack the long-range field of the longest longitudinal optical waves, which may lie higher, or in a gap. Without that field a gap among the optical bands can also close, and a mode in it then isn't listed.", "local_modes": "In r²SCAN none was found about F#1, whose motion is shared among the host's own modes, or only weakly localised.", "light_atoms_in_r²SCAN": [{"atom": "F#1", "neighbours_Å": {"Zn#2": 2.158, "Zn#3": 2.158, "Zn#4": 2.159, "Zn#5": 2.184}, "principal_axes": [{"axis": "-0.05 1.00 0.02", "force_constant_eV/Å²": 4.5, "own_wavenumber_cm⁻¹": 254, "quartiles_cm⁻¹": [250, 250, 250]}, {"axis": "0.99 0.05 0.15", "force_constant_eV/Å²": 4.43, "own_wavenumber_cm⁻¹": 252, "quartiles_cm⁻¹": [240, 250, 250]}, {"axis": "0.15 0.02 -0.99", "force_constant_eV/Å²": 4.15, "own_wavenumber_cm⁻¹": 244, "quartiles_cm⁻¹": [240, 240, 240]}]}], "own_wavenumber_of_F#1_along_its_stiffest_axis": {"by_method_cm⁻¹": {"r²SCAN": 254, "HSE06": 253, "PBEsol": 240, "RPBE": 262}, "methods'_range_as_%_of_their_mean": 8.7}, "bonds_by_method_Å": {"mean from F#1 to Zn#2, Zn#3, Zn#4 and Zn#5": {"r²SCAN": 2.165, "HSE06": 2.168, "PBEsol": 2.172, "RPBE": 2.162}}, "host_crystal": {"primitive_cell_Å": ["3.2354 0.0000 0.0000", "-1.6177 2.8020 0.0000", "0.0000 0.0000 5.2115"], "supercell_matrices": {"72 sites": [[-1, -3, -1], [1, 3, -1], [3, 0, -1]]}}, "run_times": ["r²SCAN relaxation, force constants and local modes, in VASP, in the small cell (72 atoms): 1,500 s on 16 vCPUs (Intel Xeon).", "HSE06 relaxation and displacements, in VASP, in the small cell (72 atoms): 1,594 s on 32 vCPUs (AMD EPYC).", "PBEsol relaxation and displacements, in VASP, in the small cell (72 atoms): 444 s on 16 vCPUs (AMD EPYC).", "RPBE relaxation and displacements, in VASP, in the small cell (72 atoms): 307 s on 16 vCPUs (AMD EPYC).", "r²SCAN single point at another spin, in VASP, in the small cell (72 atoms): 223 s on 16 vCPUs (AMD EPYC)."]}